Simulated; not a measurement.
{"series": "Ordered monolayers: R–PO(OH)₂ → RPO₃* + H₂; bare NiAl(110); 4.33 molecules per nm²", "what_changes": "the tail", "about": "These values are gathered from the members' own records, and the series may have further members that aren't given here. A pair of members is compared in the methods that have both. The methods disagree on it if two put it in opposite orders, each by more than any stated margin, and it's otherwise too close to tell if one is within that margin. Signs are counted likewise. A percentage is null where the mean size is within the margin. Agreement between methods doesn't show that they're right.", "quantities": [{"quantity": "the energy of the equation, per molecule, in eV"}, {"quantity": "the change of work function, in eV", "members": [{"member": "R = butyl", "note": "This layer is overcrowded: in rev-vdW-DF2 that of 3.46 per nm², at -3.15 eV a molecule, is lower even per area.", "rev-vdW-DF2": -2.1, "r²SCAN+rVV10": -2.25, "optB88-vdW": -2.02, "BEEF-vdW": -1.99}, {"member": "R = phenyl"}, {"member": "R = octyl", "rev-vdW-DF2": -2.04, "r²SCAN+rVV10": -2.19, "optB88-vdW": -2.01, "BEEF-vdW": -1.94}, {"member": "R = dodecyl", "r²SCAN+rVV10": -2.2, "optB88-vdW": -2.03, "BEEF-vdW": -1.94}, {"member": "R = octadecyl", "rev-vdW-DF2": -2.02, "r²SCAN+rVV10": -2.17, "optB88-vdW": -1.98, "BEEF-vdW": -1.92}]}]}